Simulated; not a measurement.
{"series": "Wet etching by H₂F₃⁻, with 3 further water molecules: Si–OSi(OH)₃, with OH or F on the centre", "what_changes": "the number of F groups on the centre", "about": "These values are gathered from the members' own records, and the series may have further members that aren't given here. A pair of members is compared in the methods that have both. The methods disagree on it if two put it in opposite orders, each by more than any stated margin, and it's otherwise too close to tell if one is within that margin. Signs are counted likewise. A percentage is null where the mean size is within the margin. Agreement between methods doesn't show that they're right.", "quantities": [{"quantity": "the free-energy barrier at 25 °C, in kJ/mol, as the largest rise from the separate reactants, their complex or an intermediate", "methods_and_checks": ["Each cluster is a free molecule, whose name gives the bond that breaks after a dash, or as atoms 1 and 2 of its SMILES, and one step's rate isn't a film's etch rate. The functionals' values are def2-TZVPD single points by PySCF 2.15.1, in SMD water unless another continuum is named, on B3LYP-D4's structures, which a learned potential proposed, and with B3LYP-D4's vibrations. Any CCSD(T) is Psi4 1.11's DLPNO, with MP2's correction to the basis limit and ωB97M-V's solvation. The separate reactants are the cluster alone, and the etchant with its waters, each at 1 mol/L but for water, which is pure. Every method's barrier is along the path whose top is the lowest found by ωB97M-V, though it may start from a minimum beside that path, and every method's highest free energy is on that same path, which needn't be the lowest by the other methods. These calculations missed their check against measurements. ωB97M-V's barriers are 13 kJ/mol (17%) off on average for molecules in water, and order 49 of 53 clearly different pairs rightly, but its differences are about as far off as the measured ones are large. Against films' etch rates it's 27 kJ/mol (30%) off for Si, Ge and their compounds, and 44 (54%) too low for metals' oxides. It orders only 24 of 35 clear pairs of films rightly, and wrongly makes nitride faster than silica in dilute HF, and Ge slower than Si in H₂O₂."], "members": [{"member": "Si(OH)₃–OSi(OH)₃", "note": "Associative.", "ωB97M-V": 35.8, "PBE0-D3(BJ)": 41.7, "r²SCAN-D4": 40.8, "LC-ωPBE-D3(BJ)": 40.0, "ωB97M-V in C-PCM": 39.1}, {"member": "Si(OH)₂F–OSi(OH)₃", "note": "Associative.", "ωB97M-V": 23.6, "PBE0-D3(BJ)": 38.2, "r²SCAN-D4": 33.0, "LC-ωPBE-D3(BJ)": 33.7, "ωB97M-V in C-PCM": 27.1}, {"member": "Si(OH)F₂–OSi(OH)₃", "note": "Associative.", "ωB97M-V": 27.8, "PBE0-D3(BJ)": 31.7, "r²SCAN-D4": 24.7, "LC-ωPBE-D3(BJ)": 30.4, "ωB97M-V in C-PCM": 30.9}, {"member": "SiF₃–OSi(OH)₃", "note": "Associative.", "ωB97M-V": 16.7, "PBE0-D3(BJ)": 27.1, "r²SCAN-D4": 22.8, "LC-ωPBE-D3(BJ)": 21.2, "ωB97M-V in C-PCM": 23.4}], "agreement": {"margin": 4.0, "all methods": {"on_each_member's_sign": {"agree": 4, "disagree": 0}, "on_each_pair's_order": {"agree": 2, "disagree": 1, "too_close_to_tell": 3}}, "PBE0-D3(BJ) against ωB97M-V": {"on_each_member's_sign": {"agree": 4, "disagree": 0}, "on_each_pair's_order": {"agree": 4, "disagree": 1, "too_close_to_tell": 1}, "mean_difference": 8.7, "mean_absolute_difference_as_percent_of_the_mean_size": 33.5, "mean_absolute_difference_in_changes_between_members_as_percent_of_their_mean_size": 59.5}, "r²SCAN-D4 against ωB97M-V": {"on_each_member's_sign": {"agree": 4, "disagree": 0}, "on_each_pair's_order": {"agree": 4, "disagree": 1, "too_close_to_tell": 1}, "mean_difference": 4.35, "mean_absolute_difference_as_percent_of_the_mean_size": 22.7, "mean_absolute_difference_in_changes_between_members_as_percent_of_their_mean_size": 62.8}, "LC-ωPBE-D3(BJ) against ωB97M-V": {"on_each_member's_sign": {"agree": 4, "disagree": 0}, "on_each_pair's_order": {"agree": 5, "disagree": 0, "too_close_to_tell": 1}, "mean_difference": 5.35, "mean_absolute_difference_as_percent_of_the_mean_size": 20.6, "mean_absolute_difference_in_changes_between_members_as_percent_of_their_mean_size": 37.1}, "ωB97M-V in C-PCM against ωB97M-V": {"on_each_member's_sign": {"agree": 4, "disagree": 0}, "on_each_pair's_order": {"agree": 4, "disagree": 0, "too_close_to_tell": 2}, "mean_difference": 4.15, "mean_absolute_difference_as_percent_of_the_mean_size": 16.0, "mean_absolute_difference_in_changes_between_members_as_percent_of_their_mean_size": 17.9}}}, {"quantity": "the path's highest free energy above the separate reactants at 25 °C, in kJ/mol", "methods_and_checks": ["Each cluster is a free molecule, whose name gives the bond that breaks after a dash, or as atoms 1 and 2 of its SMILES, and one step's rate isn't a film's etch rate. The functionals' values are def2-TZVPD single points by PySCF 2.15.1, in SMD water unless another continuum is named, on B3LYP-D4's structures, which a learned potential proposed, and with B3LYP-D4's vibrations. Any CCSD(T) is Psi4 1.11's DLPNO, with MP2's correction to the basis limit and ωB97M-V's solvation. The separate reactants are the cluster alone, and the etchant with its waters, each at 1 mol/L but for water, which is pure. Every method's barrier is along the path whose top is the lowest found by ωB97M-V, though it may start from a minimum beside that path, and every method's highest free energy is on that same path, which needn't be the lowest by the other methods. These calculations missed their check against measurements. ωB97M-V's barriers are 13 kJ/mol (17%) off on average for molecules in water, and order 49 of 53 clearly different pairs rightly, but its differences are about as far off as the measured ones are large. Against films' etch rates it's 27 kJ/mol (30%) off for Si, Ge and their compounds, and 44 (54%) too low for metals' oxides. It orders only 24 of 35 clear pairs of films rightly, and wrongly makes nitride faster than silica in dilute HF, and Ge slower than Si in H₂O₂."], "members": [{"member": "Si(OH)₃–OSi(OH)₃", "ωB97M-V": 32.0, "PBE0-D3(BJ)": 33.2, "r²SCAN-D4": 24.4, "LC-ωPBE-D3(BJ)": 40.0, "ωB97M-V in C-PCM": 38.5}, {"member": "Si(OH)₂F–OSi(OH)₃", "ωB97M-V": 20.2, "PBE0-D3(BJ)": 26.3, "r²SCAN-D4": 12.3, "LC-ωPBE-D3(BJ)": 33.7, "ωB97M-V in C-PCM": 27.1}, {"member": "Si(OH)F₂–OSi(OH)₃", "ωB97M-V": 16.0, "PBE0-D3(BJ)": 19.2, "r²SCAN-D4": 4.5, "LC-ωPBE-D3(BJ)": 22.6, "ωB97M-V in C-PCM": 25.2}, {"member": "SiF₃–OSi(OH)₃", "ωB97M-V": 11.0, "PBE0-D3(BJ)": 10.4, "r²SCAN-D4": -4.0, "LC-ωPBE-D3(BJ)": 17.6, "ωB97M-V in C-PCM": 19.9}], "agreement": {"margin": 4.0, "all methods": {"on_each_member's_sign": {"agree": 3, "disagree": 0, "too_close_to_tell": 1}, "on_each_pair's_order": {"agree": 5, "disagree": 0, "too_close_to_tell": 1}}, "PBE0-D3(BJ) against ωB97M-V": {"on_each_member's_sign": {"agree": 4, "disagree": 0}, "on_each_pair's_order": {"agree": 6, "disagree": 0}, "mean_difference": 2.48, "mean_absolute_difference_as_percent_of_the_mean_size": 14.0, "mean_absolute_difference_in_changes_between_members_as_percent_of_their_mean_size": 32.9}, "r²SCAN-D4 against ωB97M-V": {"on_each_member's_sign": {"agree": 3, "disagree": 0, "too_close_to_tell": 1}, "on_each_pair's_order": {"agree": 6, "disagree": 0}, "mean_difference": -10.5, "mean_absolute_difference_as_percent_of_the_mean_size": 53.0, "mean_absolute_difference_in_changes_between_members_as_percent_of_their_mean_size": 38.4}, "LC-ωPBE-D3(BJ) against ωB97M-V": {"on_each_member's_sign": {"agree": 4, "disagree": 0}, "on_each_pair's_order": {"agree": 6, "disagree": 0}, "mean_difference": 8.68, "mean_absolute_difference_as_percent_of_the_mean_size": 43.8, "mean_absolute_difference_in_changes_between_members_as_percent_of_their_mean_size": 32.9}, "ωB97M-V in C-PCM against ωB97M-V": {"on_each_member's_sign": {"agree": 4, "disagree": 0}, "on_each_pair's_order": {"agree": 5, "disagree": 0, "too_close_to_tell": 1}, "mean_difference": 7.88, "mean_absolute_difference_as_percent_of_the_mean_size": 39.8, "mean_absolute_difference_in_changes_between_members_as_percent_of_their_mean_size": 15.0}}}]}